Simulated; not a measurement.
{"material": "R-3c Ti₂O₃(01-12) on R-3 ZnSnF₆(01-12)", "family": "metals on semiconductors and insulators", "design": {"substrate": "ZnSnF6", "film": "Ti2O3", "fit": 1}, "method": "One abrupt interface between two stoichiometric slabs in vacuum, at 0 K, with the film strained to the substrate. Indices are on the axes of each space group's standard setting. Each crystal was relaxed beforehand in r²SCAN+rVV10 in VASP. The learned potential PET-MAD ranked its faces and endings, and with D3 chose the arrangement, and but for magnetic metals and some other magnets set the film's thinning and inner displacements and each slab's far face, which DFT holds as they are. r²SCAN+rVV10 in our DFT code (PAW, 480 eV, dipole correction) relaxed up to 6 Å on each side of the interface, and the same atoms of each slab alone, for up to three pairs of endings. The values are those of the pair with the highest work of separation less the cost of its two cuts, which is the potential's less what the bare slabs gain in DFT. Band edges are those of the unstrained bulk crystals in HSE06, plus any spin–orbit shift from r²SCAN in VASP, lined up by the atoms' potentials in each slab's middle, and followed to the interface along any field there.", "check_against_measurements": {"summary": "The barriers were compared with published measurements on 249 pairs, whatever face was measured and with a pair's two barriers related by its measured gap, and were 0.45 eV off for electrons and 0.53 for holes (root mean square), with the largest misses on wide gaps. Their differences between two substrates under one metal beat predicting none, though for electrons only narrowly without the gaps of over 5 eV, but those between two metals on one substrate didn't: they were 0.44 eV off against 0.38, though 70% of those measured at 0.2 eV or more had the right sign. The works were compared with those of 62 pairs, mostly from liquid drops on ceramics or glass and then raised by 28% (the median by which the solid metals' calculated surface energies exceed their liquids' measured surface tensions), and were 0.76 J/m² too high on average, most of all on nitrides, SiC and diamond, and their differences were worse than predicting none (1.04 against 0.54 J/m²). The dipole is unchecked. Where two metals' barriers were calculated to differ by 0.65 eV or more, the measured difference was typically a third of that, so a ranking of metals is the calculation's, and may not hold in real contacts. The 25 electron barriers that were calculated at 0.6 eV or less, with 1.5 eV or more for holes, were 0.5 eV too low on average. About a fifth of the library was added after this comparison: most of its magnets, ordered alloys and semimetals, every crystal of over 24 atoms, and those with Pr, Nd or a noble gas. Eleven electron barriers with those metals, seven of them Cr's, were then 0.77 eV off, or 0.43 without Cr on BN, which was 2.2 eV too low. Three more were stopped unfinished.", "properties": {"electron barrier": {"bar": "missed, with an error in a change of substrate of 0.63 eV, against a bar of 0.40 and 1.31 for predicting no change", "least_change_taken_as_resolved": "0.65 eV"}, "hole barrier": {"bar": "missed, with an error in a change of substrate of 0.80 eV, against a bar of 0.40 and 1.71 for predicting no change", "least_change_taken_as_resolved": "0.8 eV"}}, "failed": {"a barrier's change between two metals on one substrate": "an error of 0.44 eV, against a bar of 0.40 and 0.38 for predicting no change", "work of separation": "an error in a change of 1.04 J/m², against a bar of 0.45 and 0.54 for predicting no change"}}, "known_limit": "Against measurements of liquid metals on crystals with a gap, this method's works of separation did worse than predicting no change. They are those of ideal, clean faces, and can be many times the measured ones, above all on diamond, SiC and nitrides. Our DFT code often warns that a k-mesh, which is shifted off Γ, lacks the crystal's symmetry. For 107 bulk crystals with that warning, the HSE06 gaps were within 0.1 eV of VASP's. Its effect on the slabs is untested.", "warnings": ["Nothing tests how far the two crystals would react in time, or whether this interface could be grown. Other faces, endings or oxygen contents can give very different values."], "caution": "Some of these results are doubtful; see the notes after them.", "substrate": {"formula": "ZnSnF6", "space_group": "R-3", "lattice_lengths_A": [5.0, 5.0, 13.991], "face": "(01-12)", "cells_in_the_ending": 1, "outer_planes_before_relaxing": "F, F₂ at 1.3 Å, ZnSn at 1.8 Å, F₂ at 2.4 Å (the cut goes through a plane of F₂, and leaves it partly filled, with F)", "on_the_relaxed_bare_face": "each element's outermost atom lies at a depth of 0.0 Å for F, 1.7 Å for Sn and 2.0 Å for Zn", "hse06_gap_eV": 6.33, "r2scan_rvv10_gap_without_spin_orbit_coupling_eV": 4.55, "spin_orbit_coupling_included": true, "bare_ionisation_energy_eV": 11.96, "bare_electron_affinity_eV": 5.64}, "film": {"formula": "Ti2O3", "space_group": "R-3c", "lattice_lengths_A": [5.09, 5.09, 13.769], "face": "(01-12)", "cells_in_the_ending": 1, "outer_planes_before_relaxing": "O₂, Ti₂ at 0.5 Å, O₂ at 1.2 Å, Ti₂ at 1.9 Å", "on_the_relaxed_bare_face": "each element's outermost atom lies at a depth of 0.0 Å for O and 0.5 Å for Ti", "note": "The lattice lengths are the unstrained crystal's, and the bare levels the strained film's.", "bare_work_function_eV": 2.93}, "fit": "1 cell of Ti₂O₃(01-12) on 1 of ZnSnF₆(01-12), with [2-1-10] along [2-1-10], in 27.4 Å² and 80 atoms; the film is strained by +0.6% and −1.8% in the plane and +0.6% along its normal", "values": {"electron_barrier_eV": 1.34, "hole_barrier_eV": 4.99, "work_of_separation_J_per_m2": 2.28, "shortest_distance_across_A": 1.83, "interface_dipole_eV": -4.04}, "standard_errors": {}, "definitions": {"electron_barrier_eV": "The substrate's conduction edge less the Fermi level.", "hole_barrier_eV": "The Fermi level less the substrate's valence edge.", "work_of_separation_J_per_m2": "The energy to part the interface into two relaxed slabs, with the film still strained.", "shortest_distance_across_A": "The shortest distance between an atom of the substrate and one of the film.", "interface_dipole_eV": "How far joining raises the film's levels against the substrate's, from where a common vacuum level puts them."}, "search": ["the learned potential PET-MAD, with D3's dispersion, relaxed 32 placings, and has a work of separation of 2.21 J/m² for this one", "ZnSnF₆ ends, before relaxing and in one cell of its face, in F, F₂ at 1.3 Å, ZnSn at 1.8 Å, F₂ at 2.4 Å (the cut goes through a plane of F₂, and leaves it partly filled, with F)", "Ti₂O₃ ends, before relaxing and in one cell of its face, in O₂, Ti₂ at 0.5 Å, O₂ at 1.2 Å, Ti₂ at 1.9 Å"], "other_endings": [], "bonding": "shortest distance across 1.83 Å (Ti–F, the film's atom first); contacts within 1.17 times their covalent radii and 0.7 Å of both atoms' shortest: Ti–F 10.9 per nm² at 1.83–2.00 Å", "structure": {"cell_A": [[5.0, 0.0, 0.0], [0.0, 5.485, 0.0], [0.0, 0.0, 48.0]], "symbols": "F F F Zn Sn F F F F F F Zn Sn F F F F F F Zn Sn F F F F F F Zn Sn F F F F F F Zn Sn F F F O O Ti Ti O O Ti Ti O O O O Ti Ti O O Ti Ti O O O O Ti Ti O O Ti Ti O O O O Ti Ti O O Ti Ti O O", "substrate_atoms": 40, "positions_from_the_learned_potential_A": [[3.21, 4.76, 7.26], [1.49, 2.9, 8.51], [0.85, 0.16, 8.57], [0.01, 1.8, 9.2], [2.48, 4.57, 9.0], [4.04, 3.46, 9.58], [3.37, 0.79, 9.59], [1.83, 4.37, 10.87], [0.79, 1.62, 11.02], [4.13, 5.19, 12.25], [3.41, 2.42, 12.25], [2.5, 4.13, 12.81], [5.0, 1.39, 12.81], [1.61, 0.37, 13.35], [0.87, 3.08, 13.35], [4.26, 1.16, 14.63], [3.24, 3.89, 14.66], [1.63, 1.98, 15.94], [0.89, 4.69, 15.95], [5.0, 0.93, 16.49], [2.5, 3.67, 16.49], [4.11, 2.65, 17.03], [3.37, 5.36, 17.03], [1.76, 3.44, 18.31], [0.74, 0.69, 18.35], [4.13, 4.26, 19.62], [3.39, 1.48, 19.63], [2.5, 3.2, 20.18], [4.99, 0.46, 20.16], [1.58, 4.92, 20.75], [0.87, 2.14, 20.72], [4.28, 0.26, 22.01], [3.26, 2.98, 22.01], [1.67, 1.2, 23.44], [0.87, 3.77, 23.55], [0.19, 0.03, 23.76], [2.8, 2.84, 23.99], [3.93, 0.85, 24.85], [1.46, 5.34, 25.96], [0.71, 2.65, 26.05], [0.62, 4.68, 40.73], [1.53, 1.94, 40.74], [2.12, 3.65, 40.16], [0.03, 0.92, 40.16], [3.89, 2.48, 39.64], [3.26, 5.22, 39.64], [4.84, 4.07, 38.92], [2.3, 1.33, 38.93], [1.55, 3.14, 38.35], [0.6, 0.4, 38.35], [3.1, 1.23, 37.01], [4.05, 3.97, 37.02], [4.8, 0.32, 36.52], [2.35, 3.06, 36.52], [1.42, 4.7, 35.84], [0.72, 1.96, 35.84], [2.31, 0.88, 35.13], [4.83, 3.62, 35.12], [4.04, 5.45, 34.66], [3.11, 2.71, 34.66], [0.61, 3.6, 33.27], [1.54, 0.85, 33.28], [2.33, 2.68, 32.81], [4.82, 5.43, 32.81], [3.92, 1.59, 32.11], [3.23, 4.33, 32.11], [4.81, 3.23, 31.42], [2.34, 0.48, 31.41], [1.55, 2.33, 30.94], [0.6, 5.07, 30.94], [3.1, 0.47, 29.58], [4.06, 3.2, 29.57], [4.81, 5.1, 29.12], [2.32, 2.36, 29.11], [1.38, 3.98, 28.43], [0.78, 1.19, 28.42], [2.36, 0.09, 27.46], [4.81, 2.82, 27.55], [3.92, 4.58, 27.4], [3.18, 1.84, 27.42]], "relaxed_positions_A": [[3.21, 4.76, 7.26], [1.49, 2.9, 8.51], [0.85, 0.16, 8.57], [0.01, 1.8, 9.2], [2.48, 4.57, 9.0], [4.04, 3.46, 9.58], [3.37, 0.79, 9.59], [1.83, 4.37, 10.87], [0.79, 1.62, 11.02], [4.13, 5.19, 12.25], [3.41, 2.42, 12.25], [2.5, 4.13, 12.81], [5.0, 1.39, 12.81], [1.61, 0.37, 13.35], [0.87, 3.08, 13.35], [4.26, 1.16, 14.63], [3.24, 3.89, 14.66], [1.63, 1.98, 15.94], [0.89, 4.69, 15.95], [5.0, 0.93, 16.49], [2.5, 3.67, 16.49], [4.11, 2.65, 17.03], [3.37, 5.36, 17.03], [1.76, 3.44, 18.31], [0.74, 0.69, 18.35], [4.13, 4.26, 19.62], [3.39, 1.48, 19.63], [2.47, 3.21, 20.15], [4.98, 0.46, 20.17], [1.59, 4.94, 20.72], [0.86, 2.15, 20.69], [4.33, 0.29, 22.06], [3.29, 3.02, 21.91], [1.73, 1.12, 23.27], [0.93, 3.71, 23.29], [0.31, -0.04, 23.79], [2.74, 2.82, 23.85], [3.76, 0.2, 24.95], [1.45, 5.06, 25.6], [0.94, 2.36, 25.63], [1.1, 4.46, 40.39], [2.01, 1.72, 40.41], [2.6, 3.43, 39.82], [0.51, 0.69, 39.83], [4.36, 2.26, 39.31], [3.74, 5.0, 39.31], [5.32, 3.85, 38.59], [2.78, 1.1, 38.59], [2.02, 2.91, 38.01], [1.07, 0.17, 38.01], [3.57, 1.01, 36.68], [4.52, 3.75, 36.68], [5.27, 0.1, 36.18], [2.82, 2.84, 36.18], [1.9, 4.48, 35.51], [1.2, 1.73, 35.5], [2.79, 0.66, 34.79], [5.3, 3.4, 34.79], [4.51, 5.23, 34.33], [3.58, 2.48, 34.33], [1.08, 3.37, 32.94], [2.01, 0.63, 32.94], [2.8, 2.46, 32.47], [5.29, 5.2, 32.48], [4.39, 1.37, 31.81], [3.72, 4.09, 31.76], [5.31, 2.98, 31.05], [2.82, 0.23, 31.03], [2.01, 2.07, 30.59], [1.09, 4.84, 30.61], [3.66, 0.3, 29.34], [4.54, 2.98, 29.24], [5.31, 4.87, 28.72], [2.77, 2.13, 28.73], [1.86, 3.71, 28.08], [1.31, 0.92, 27.98], [2.88, -0.05, 26.72], [5.28, 2.63, 27.31], [4.3, 4.34, 27.08], [3.62, 1.64, 27.05]], "largest_force_eV_per_A": 0.032}, "notes_on_the_results": {"warnings": ["ZnSnF₆'s bare levels, and so the dipole, are those of its partly filled plane, and may be far from a real surface's. So may the line-up, where the crystals hardly bond.", "The joined cell has rearranged, moving an atom of F in ZnSnF₆ by 2.4 Å, and another search could end elsewhere.", "The crystals have begun to react or mix, and the values include that. These atoms have lost at least half of their shortest bonds to their own crystal, and are bonded to the other: 2 F of ZnSnF₆ (from Sn to Ti)."]}, "run_times": ["structure search with the learned potential PET-MAD and D3 (80 atoms): 244 s on 16 vCPUs (AMD EPYC).", "r²SCAN+rVV10 potentials and edges of a bulk crystal in our DFT code (8 atoms): 4 s on 16 vCPUs (AMD EPYC).", "HSE06 band edges of a bulk crystal in our DFT code (8 atoms): 13 s on 16 vCPUs (AMD EPYC).", "r²SCAN+rVV10 relaxation of a slab in our DFT code, 4 runs (40 to 80 atoms): 62 to 598 s each on 16 vCPUs (Intel Xeon).", "r²SCAN+rVV10 single point of a slab in our DFT code, 3 runs (40 to 80 atoms): 39 to 183 s each on 16 vCPUs (Intel Xeon)."]}